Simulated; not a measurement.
{"series": "Adsorption of SiH4 on amorphous Al₂O₃", "what_changes": "how the surface is ended", "about": "These values are gathered from the members' own records, and the series may have further members that aren't given here. A pair of members is compared in the methods that have both. The methods disagree on it if two put it in opposite orders, each by more than any stated margin, and it's otherwise too close to tell if one is within that margin. Signs are counted likewise. A percentage is null where the mean size is within the margin. Agreement between methods doesn't show that they're right.", "quantities": [{"quantity": "adsorption energy, in eV", "methods_and_checks": ["Plane-wave PAW DFT, with one adsorbate in a periodic slab's cell. A learned potential proposed the poses, r²SCAN+rVV10 relaxed the best, and the other functionals took its lowest structure, which they relaxed again on metals and left as it was elsewhere, so another form may be lower in them. Each value is for the lowest structure found in which the adsorbate stays whole, counted from the clean slab and the free adsorbate, and is negative for binding. A member that reacted in every start, or in effect in its lowest structure, is missing. Reactions weren't searched for and no barrier was calculated, so a member with no remark on a lower product may be only metastable too. Members can also differ in their cell, as each one's coverage shows, and unlike surfaces in their slab's thickness and in how fully they're ended."], "members": [{"member": "bare amorphous Al₂O₃", "note": "0.9 per nm²; H partly bonded to the surface's Al at 2.05 Å; the search also met a lower product of a reaction, at -1.44 eV in r²SCAN+rVV10; its class is unchecked against measurements. ", "r²SCAN+rVV10": -0.4, "rev-vdW-DF2": -0.35, "RPBE-D3": -0.33, "HSE06-D3": -0.48, "ωB97M-V": -0.41}, {"member": "amorphous Al₂O₃ with 7.2 F per nm²", "note": "0.9 per nm²; H partly bonded to the surface's Al at 1.98 Å; counted from a metastable form of the clean slab; its class is unchecked against measurements", "r²SCAN+rVV10": -0.45, "rev-vdW-DF2": -0.4, "RPBE-D3": -0.39, "HSE06-D3": -0.52, "ωB97M-V": -0.46}, {"member": "amorphous Al₂O₃ with 7.2 OH per nm²", "note": "0.9 per nm²; no bond to the surface, with 1 O–H bond of the slab opened; counted from a metastable form of the clean slab; its class is unchecked against measurements", "r²SCAN+rVV10": -0.46, "rev-vdW-DF2": -0.36, "RPBE-D3": -0.39, "HSE06-D3": -0.53, "ωB97M-V": -0.51}], "agreement": {"margin": 0.05, "all methods": {"on_each_member's_sign": {"agree": 3, "disagree": 0}, "on_each_pair's_order": {"agree": 0, "disagree": 0, "too_close_to_tell": 3}}, "rev-vdW-DF2 against r²SCAN+rVV10": {"on_each_member's_sign": {"agree": 3, "disagree": 0}, "on_each_pair's_order": {"agree": 0, "disagree": 0, "too_close_to_tell": 3}, "mean_difference": 0.0667, "mean_absolute_difference_as_percent_of_the_mean_size": 15.3, "mean_absolute_difference_in_changes_between_members_as_percent_of_their_mean_size": null}, "RPBE-D3 against r²SCAN+rVV10": {"on_each_member's_sign": {"agree": 3, "disagree": 0}, "on_each_pair's_order": {"agree": 1, "disagree": 0, "too_close_to_tell": 2}, "mean_difference": 0.0667, "mean_absolute_difference_as_percent_of_the_mean_size": 15.3, "mean_absolute_difference_in_changes_between_members_as_percent_of_their_mean_size": null}, "HSE06-D3 against r²SCAN+rVV10": {"on_each_member's_sign": {"agree": 3, "disagree": 0}, "on_each_pair's_order": {"agree": 0, "disagree": 0, "too_close_to_tell": 3}, "mean_difference": -0.0733, "mean_absolute_difference_as_percent_of_the_mean_size": 16.8, "mean_absolute_difference_in_changes_between_members_as_percent_of_their_mean_size": null}, "ωB97M-V against r²SCAN+rVV10": {"on_each_member's_sign": {"agree": 3, "disagree": 0}, "on_each_pair's_order": {"agree": 1, "disagree": 0, "too_close_to_tell": 2}, "mean_difference": -0.0233, "mean_absolute_difference_as_percent_of_the_mean_size": 5.3, "mean_absolute_difference_in_changes_between_members_as_percent_of_their_mean_size": null}}}]}